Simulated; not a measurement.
{"material": "I4₁/amd Sn(100) on Pm-3m SrTiO₃(100)", "family": "metals on semiconductors and insulators", "design": {"substrate": "SrTiO3", "film": "Sn", "fit": 1}, "method": "One abrupt interface between two stoichiometric slabs in vacuum, at 0 K, with the film strained to the substrate. Indices are on the axes of each space group's standard setting. Each crystal was relaxed beforehand in r²SCAN+rVV10 in VASP. The learned potential PET-MAD ranked its faces and endings, and with D3 chose the arrangement, and but for magnetic metals and some other magnets set the film's thinning and inner displacements and each slab's far face, which DFT holds as they are. r²SCAN+rVV10 in our DFT code (PAW, 480 eV, dipole correction) relaxed up to 6 Å on each side of the interface, and the same atoms of each slab alone, for up to three pairs of endings. The values are those of the pair with the highest work of separation less the cost of its two cuts, which is the potential's less what the bare slabs gain in DFT. Band edges are those of the unstrained bulk crystals in HSE06, plus any spin–orbit shift from r²SCAN in VASP, lined up by the atoms' potentials in each slab's middle, and followed to the interface along any field there.", "check_against_measurements": {"summary": "The barriers were compared with published measurements on 249 pairs, whatever face was measured and with a pair's two barriers related by its measured gap, and were 0.45 eV off for electrons and 0.53 for holes (root mean square), with the largest misses on wide gaps. Their differences between two substrates under one metal beat predicting none, though for electrons only narrowly without the gaps of over 5 eV, but those between two metals on one substrate didn't: they were 0.44 eV off against 0.38, though 70% of those measured at 0.2 eV or more had the right sign. The works were compared with those of 62 pairs, mostly from liquid drops on ceramics or glass and then raised by 28% (the median by which the solid metals' calculated surface energies exceed their liquids' measured surface tensions), and were 0.76 J/m² too high on average, most of all on nitrides, SiC and diamond, and their differences were worse than predicting none (1.04 against 0.54 J/m²). The dipole is unchecked. Where two metals' barriers were calculated to differ by 0.65 eV or more, the measured difference was typically a third of that, so a ranking of metals is the calculation's, and may not hold in real contacts. The 25 electron barriers that were calculated at 0.6 eV or less, with 1.5 eV or more for holes, were 0.5 eV too low on average. About a fifth of the library was added after this comparison: most of its magnets, ordered alloys and semimetals, every crystal of over 24 atoms, and those with Pr, Nd or a noble gas. Eleven electron barriers with those metals, seven of them Cr's, were then 0.77 eV off, or 0.43 without Cr on BN, which was 2.2 eV too low. Three more were stopped unfinished.", "properties": {"electron barrier": {"bar": "missed, with an error in a change of substrate of 0.63 eV, against a bar of 0.40 and 1.31 for predicting no change", "least_change_taken_as_resolved": "0.65 eV"}, "hole barrier": {"bar": "missed, with an error in a change of substrate of 0.80 eV, against a bar of 0.40 and 1.71 for predicting no change", "least_change_taken_as_resolved": "0.8 eV"}}, "failed": {"a barrier's change between two metals on one substrate": "an error of 0.44 eV, against a bar of 0.40 and 0.38 for predicting no change", "work of separation": "an error in a change of 1.04 J/m², against a bar of 0.45 and 0.54 for predicting no change"}}, "known_limit": "Against measurements of liquid metals on crystals with a gap, this method's works of separation did worse than predicting no change. They are those of ideal, clean faces, and can be many times the measured ones, above all on diamond, SiC and nitrides.", "warnings": ["Nothing tests how far the two crystals would react in time, or whether this interface could be grown. Other faces, endings or oxygen contents can give very different values."], "caution": "Some of these results are doubtful; see the notes after them.", "substrate": {"formula": "SrTiO3", "space_group": "Pm-3m", "lattice_lengths_A": [3.902, 3.902, 3.902], "face": "(100)", "cells_in_the_ending": 1, "outer_planes_before_relaxing": "SrO, TiO₂ at 2.0 Å", "on_the_relaxed_bare_face": "each element's outermost atom lies at a depth of 0.0 Å for O, 0.2 Å for Sr and 1.9 Å for Ti", "hse06_gap_eV": 3.34, "r2scan_rvv10_gap_without_spin_orbit_coupling_eV": 2.27, "spin_orbit_coupling_included": true, "bare_ionisation_energy_eV": 4.59, "bare_electron_affinity_eV": 1.25}, "film": {"formula": "Sn", "space_group": "I4_1/amd", "lattice_lengths_A": [5.836, 5.836, 3.185], "face": "(100)", "cells_in_the_ending": 1, "outer_planes_before_relaxing": "Sn₂, Sn₂ at 2.9 Å", "note": "The lattice lengths are the unstrained crystal's, and the bare levels the strained film's.", "bare_work_function_eV": 4.1}, "fit": "5 cells of Sn(100) on 6 of SrTiO₃(100), with [01-2] along [012], in 91.4 Å² and 190 atoms; the film is strained by +1.6% and −3.3% in the plane and +1.4% along its normal", "values": {"electron_barrier_eV": 0.45, "hole_barrier_eV": 2.89, "work_of_separation_J_per_m2": 0.6, "shortest_distance_across_A": 2.23, "interface_dipole_eV": 2.4}, "standard_errors": {"work_of_separation_J_per_m2": 0.02, "electron_barrier_eV": 0.13, "hole_barrier_eV": 0.13, "interface_dipole_eV": 1.16}, "definitions": {"electron_barrier_eV": "The substrate's conduction edge less the Fermi level.", "hole_barrier_eV": "The Fermi level less the substrate's valence edge.", "work_of_separation_J_per_m2": "The energy to part the interface into two relaxed slabs, with the film still strained.", "shortest_distance_across_A": "The shortest distance between an atom of the substrate and one of the film.", "interface_dipole_eV": "How far joining raises the film's levels against the substrate's, from where a common vacuum level puts them.", "standard_errors": "Rough allowances for tied endings, a field in a slab, charge in r²SCAN's bands or a semimetal's gap on the k-mesh. They aren't statistical, and leave out the method's own error."}, "search": ["the learned potential PET-MAD, with D3's dispersion, relaxed 32 placings of 2 pairs of endings, and has a work of separation of 0.61 J/m² for this one", "SrTiO₃ ends, before relaxing and in one cell of its face, in SrO, TiO₂ at 2.0 Å", "Sn ends, before relaxing and in one cell of its face, in Sn₂, Sn₂ at 2.9 Å"], "other_endings": ["in the same DFT with SrTiO₃ ending in TiO₂, SrO at 2.0 Å, which ranks 0.04 J/m² behind: electron barrier 0.19 eV, hole barrier 3.14 eV, dipole +0.08 eV and work of separation 0.55 J/m², with a bare ionisation energy of 7.16 eV for SrTiO₃ and Sn–O nearest across (its joined cell's furthest atom, of Sn, moved 0.47 Å; less sure, for charge in r²SCAN's own bands and a slab that may have changed form)", "another pair of endings ties with the first, in this ranking or in the potential's alone, so its values could have come first"], "bonding": "shortest distance across 2.23 Å (Sn–O, the film's atom first); contacts within 1.17 times their covalent radii and 0.7 Å of both atoms' shortest: Sn–O 3.3 per nm² at 2.23–2.33 Å, Sn–Sr 7.7 per nm² at 3.36–3.76 Å", "structure": {"cell_A": [[3.902, 7.804, 0.0], [-7.804, 7.804, 0.0], [0.0, 0.0, 43.2]], "symbols": "Ti O O Sr O Ti O O Sr O Ti O O Sr O Ti O O Sr O Ti O O Sr O Ti O O Sr O Ti O O Sr O Ti O O Sr O Ti O O Sr O Ti O O Sr O Ti O O Sr O Ti O O Sr O Ti O O Sr O Ti O O Sr O Ti O O Sr O Ti O O Sr O Ti O O Sr O Ti O O Sr O Ti O O Sr O Ti O O Sr O Ti O O Sr O Ti O O Sr O Ti O O Sr O Ti O O Sr O Ti O O Sr O Ti O O Sr O Ti O O Sr O Ti O O Sr O Ti O O Sr O Ti O O Sr O Sn Sn Sn Sn Sn Sn Sn Sn Sn Sn Sn Sn Sn Sn Sn Sn Sn Sn Sn Sn Sn Sn Sn Sn Sn Sn Sn Sn Sn Sn Sn Sn Sn Sn Sn Sn Sn Sn Sn Sn", "substrate_atoms": 150, "positions_from_the_learned_potential_A": [[-2.01, 5.81, 6.95], [-3.86, 5.88, 6.86], [-1.91, 3.94, 6.86], [-0.03, 11.69, 8.69], [-1.93, 5.86, 8.79], [-1.99, 5.85, 10.76], [-3.88, 5.85, 10.74], [-1.92, 3.9, 10.74], [-3.9, 3.9, 12.68], [-1.95, 5.85, 12.68], [-1.95, 5.85, 14.63], [-3.9, 5.85, 14.63], [-1.95, 3.9, 14.63], [-3.9, 3.9, 16.58], [-1.95, 5.85, 16.58], [-1.95, 5.85, 18.53], [-3.9, 5.85, 18.53], [-1.95, 3.9, 18.53], [-0.02, 11.68, 20.44], [-1.98, 5.82, 20.52], [-1.95, 5.85, 22.42], [-3.9, 5.86, 22.53], [-1.95, 3.9, 22.53], [-0.03, 11.67, 24.2], [-1.91, 5.9, 24.51], [-2.01, 9.71, 6.95], [-3.86, 9.78, 6.86], [-1.91, 7.84, 6.86], [-3.94, 7.79, 8.69], [-1.93, 9.76, 8.79], [-1.99, 9.75, 10.76], [-3.88, 9.76, 10.74], [-1.92, 7.8, 10.74], [-3.9, 7.8, 12.68], [-1.95, 9.76, 12.68], [-1.95, 9.76, 14.63], [-3.9, 9.76, 14.63], [-1.95, 7.8, 14.63], [-3.9, 7.8, 16.58], [-1.95, 9.76, 16.58], [-1.95, 9.76, 18.53], [-3.9, 9.76, 18.53], [-1.95, 7.8, 18.53], [-3.9, 7.84, 20.44], [-1.92, 9.76, 20.46], [-1.96, 9.75, 22.48], [-3.9, 9.75, 22.36], [-1.95, 7.79, 22.43], [-3.91, 7.86, 24.22], [-2.0, 9.75, 24.32], [-2.01, 13.61, 6.95], [-3.86, 13.69, 6.86], [-1.91, 11.74, 6.86], [-3.94, 11.69, 8.69], [-5.83, 5.86, 8.79], [-1.99, 13.65, 10.76], [-3.88, 13.66, 10.74], [-1.92, 11.71, 10.74], [-3.9, 11.71, 12.68], [-5.85, 5.85, 12.68], [-5.85, 5.85, 14.63], [-3.9, 13.66, 14.63], [-1.95, 11.71, 14.63], [-3.9, 11.71, 16.58], [-5.85, 5.85, 16.58], [-5.85, 5.85, 18.53], [-3.9, 13.66, 18.53], [-1.95, 11.71, 18.53], [-3.92, 11.69, 20.45], [-5.82, 5.86, 20.52], [-1.95, 13.66, 22.41], [-3.88, 13.66, 22.45], [-1.94, 11.72, 22.44], [-3.92, 11.69, 24.24], [-1.99, 13.63, 24.54], [-5.91, 9.71, 6.95], [0.05, 1.98, 6.86], [-5.81, 7.84, 6.86], [3.87, 7.79, 8.69], [-5.83, 9.76, 8.79], [-5.9, 9.75, 10.76], [0.02, 1.95, 10.74], [-5.82, 7.8, 10.74], [0.0, 0.0, 12.68], [-5.85, 9.76, 12.68], [-5.85, 9.76, 14.63], [0.0, 1.95, 14.63], [-5.85, 7.8, 14.63], [0.0, 0.0, 16.58], [-5.85, 9.76, 16.58], [-5.85, 9.76, 18.53], [0.0, 1.95, 18.53], [-5.85, 7.8, 18.53], [-7.8, 7.8, 20.44], [-5.88, 9.72, 20.46], [-5.85, 9.76, 22.48], [-0.02, 1.95, 22.47], [-5.85, 7.79, 22.48], [-7.8, 7.8, 24.23], [-5.8, 9.81, 24.32], [1.89, 5.81, 6.95], [0.05, 5.88, 6.86], [-5.81, 11.74, 6.86], [-0.03, 3.89, 8.69], [1.97, 5.86, 8.79], [1.91, 5.85, 10.76], [0.02, 5.85, 10.74], [-5.82, 11.71, 10.74], [0.0, 3.9, 12.68], [1.95, 5.85, 12.68], [1.95, 5.85, 14.63], [0.0, 5.85, 14.63], [1.95, 3.9, 14.63], [0.0, 3.9, 16.58], [1.95, 5.85, 16.58], [1.95, 5.85, 18.53], [0.0, 5.85, 18.53], [1.95, 3.9, 18.53], [0.05, 3.91, 20.44], [1.95, 5.88, 20.46], [1.96, 5.85, 22.49], [-0.02, 5.86, 22.43], [1.95, 3.91, 22.36], [0.06, 3.91, 24.21], [1.94, 5.82, 24.32], [1.89, 9.71, 6.95], [0.05, 9.78, 6.86], [1.99, 7.84, 6.86], [-0.03, 7.79, 8.69], [-1.93, 1.96, 8.79], [1.91, 9.75, 10.76], [0.02, 9.76, 10.74], [1.98, 7.8, 10.74], [0.0, 7.8, 12.68], [-1.95, 1.95, 12.68], [-1.95, 1.95, 14.63], [0.0, 9.76, 14.63], [1.95, 7.8, 14.63], [0.0, 7.8, 16.58], [-1.95, 1.95, 16.58], [-1.95, 1.95, 18.53], [0.0, 9.76, 18.53], [1.95, 7.8, 18.53], [-0.0, 7.8, 20.45], [-1.95, 1.97, 20.52], [-1.95, 1.95, 22.41], [0.02, 9.75, 22.47], [1.95, 7.83, 22.46], [-0.01, 7.81, 24.24], [1.96, 9.73, 24.55], [-2.26, 5.08, 36.34], [0.04, 7.73, 36.34], [0.08, 7.37, 33.38], [-2.31, 5.43, 33.38], [-2.22, 5.07, 30.45], [0.02, 7.82, 30.45], [0.13, 7.5, 27.62], [-2.13, 5.7, 26.65], [-1.48, 1.96, 36.34], [0.82, 4.61, 36.34], [0.86, 4.25, 33.38], [-1.53, 2.31, 33.38], [-1.47, 1.95, 30.45], [0.81, 4.65, 30.41], [0.82, 4.33, 27.53], [-1.84, 2.09, 26.71], [3.2, 6.64, 36.34], [-6.2, 9.29, 36.34], [-6.16, 8.93, 33.38], [3.15, 6.99, 33.38], [3.22, 6.61, 30.4], [-6.23, 9.31, 30.39], [-6.11, 9.07, 27.4], [3.08, 6.86, 27.5], [-3.82, 11.32, 36.34], [-5.42, 6.17, 36.34], [-5.38, 5.81, 33.38], [-3.87, 11.68, 33.38], [-3.81, 11.24, 30.46], [-5.45, 6.17, 30.46], [-5.65, 5.82, 26.7], [-3.99, 11.6, 27.61], [-3.04, 8.2, 36.34], [-0.74, 10.85, 36.34], [-0.7, 10.49, 33.38], [-3.09, 8.55, 33.38], [-3.06, 8.09, 30.38], [-0.72, 10.96, 30.33], [-0.88, 10.57, 27.45], [-3.08, 8.54, 27.53]], "relaxed_positions_A": [[-2.01, 5.81, 6.95], [-3.86, 5.88, 6.86], [-1.91, 3.94, 6.86], [-0.03, 11.69, 8.69], [-1.93, 5.86, 8.79], [-1.99, 5.85, 10.76], [-3.88, 5.85, 10.74], [-1.92, 3.9, 10.74], [-3.9, 3.9, 12.68], [-1.95, 5.85, 12.68], [-1.95, 5.85, 14.63], [-3.9, 5.85, 14.63], [-1.95, 3.9, 14.63], [-3.9, 3.9, 16.58], [-1.95, 5.85, 16.58], [-1.95, 5.85, 18.53], [-3.9, 5.85, 18.53], [-1.95, 3.9, 18.53], [-0.02, 11.69, 20.45], [-1.98, 5.82, 20.51], [-1.95, 5.85, 22.44], [-3.9, 5.85, 22.52], [-1.95, 3.9, 22.51], [-0.03, 11.66, 24.22], [-1.91, 5.89, 24.5], [-2.01, 9.71, 6.95], [-3.86, 9.78, 6.86], [-1.91, 7.84, 6.86], [-3.94, 7.79, 8.69], [-1.93, 9.76, 8.79], [-1.99, 9.75, 10.76], [-3.88, 9.76, 10.74], [-1.92, 7.8, 10.74], [-3.9, 7.8, 12.68], [-1.95, 9.76, 12.68], [-1.95, 9.76, 14.63], [-3.9, 9.76, 14.63], [-1.95, 7.8, 14.63], [-3.9, 7.8, 16.58], [-1.95, 9.76, 16.58], [-1.95, 9.76, 18.53], [-3.9, 9.76, 18.53], [-1.95, 7.8, 18.53], [-3.91, 7.83, 20.45], [-1.92, 9.75, 20.45], [-1.96, 9.75, 22.48], [-3.9, 9.75, 22.36], [-1.95, 7.78, 22.43], [-3.9, 7.86, 24.23], [-1.98, 9.75, 24.32], [-2.01, 13.61, 6.95], [-3.86, 13.69, 6.86], [-1.91, 11.74, 6.86], [-3.94, 11.69, 8.69], [-5.83, 5.86, 8.79], [-1.99, 13.65, 10.76], [-3.88, 13.66, 10.74], [-1.92, 11.71, 10.74], [-3.9, 11.71, 12.68], [-5.85, 5.85, 12.68], [-5.85, 5.85, 14.63], [-3.9, 13.66, 14.63], [-1.95, 11.71, 14.63], [-3.9, 11.71, 16.58], [-5.85, 5.85, 16.58], [-5.85, 5.85, 18.53], [-3.9, 13.66, 18.53], [-1.95, 11.71, 18.53], [-3.91, 11.7, 20.45], [-5.82, 5.86, 20.5], [-1.95, 13.66, 22.45], [-3.88, 13.66, 22.42], [-1.94, 11.72, 22.42], [-3.92, 11.7, 24.23], [-2.0, 13.62, 24.49], [-5.91, 9.71, 6.95], [0.05, 1.98, 6.86], [-5.81, 7.84, 6.86], [3.87, 7.79, 8.69], [-5.83, 9.76, 8.79], [-5.9, 9.75, 10.76], [0.02, 1.95, 10.74], [-5.82, 7.8, 10.74], [0.0, 0.0, 12.68], [-5.85, 9.76, 12.68], [-5.85, 9.76, 14.63], [0.0, 1.95, 14.63], [-5.85, 7.8, 14.63], [0.0, 0.0, 16.58], [-5.85, 9.76, 16.58], [-5.85, 9.76, 18.53], [0.0, 1.95, 18.53], [-5.85, 7.8, 18.53], [-7.8, 7.8, 20.45], [-5.88, 9.73, 20.45], [-5.85, 9.76, 22.48], [-0.01, 1.95, 22.45], [-5.85, 7.79, 22.46], [-7.8, 7.79, 24.25], [-5.81, 9.8, 24.32], [1.89, 5.81, 6.95], [0.05, 5.88, 6.86], [-5.81, 11.74, 6.86], [-0.03, 3.89, 8.69], [1.97, 5.86, 8.79], [1.91, 5.85, 10.76], [0.02, 5.85, 10.74], [-5.82, 11.71, 10.74], [0.0, 3.9, 12.68], [1.95, 5.85, 12.68], [1.95, 5.85, 14.63], [0.0, 5.85, 14.63], [1.95, 3.9, 14.63], [0.0, 3.9, 16.58], [1.95, 5.85, 16.58], [1.95, 5.85, 18.53], [0.0, 5.85, 18.53], [1.95, 3.9, 18.53], [0.03, 3.9, 20.45], [1.95, 5.88, 20.45], [1.96, 5.85, 22.49], [-0.02, 5.86, 22.43], [1.95, 3.9, 22.36], [0.06, 3.91, 24.21], [1.95, 5.82, 24.32], [1.89, 9.71, 6.95], [0.05, 9.78, 6.86], [1.99, 7.84, 6.86], [-0.03, 7.79, 8.69], [-1.93, 1.96, 8.79], [1.91, 9.75, 10.76], [0.02, 9.76, 10.74], [1.98, 7.8, 10.74], [0.0, 7.8, 12.68], [-1.95, 1.95, 12.68], [-1.95, 1.95, 14.63], [0.0, 9.76, 14.63], [1.95, 7.8, 14.63], [0.0, 7.8, 16.58], [-1.95, 1.95, 16.58], [-1.95, 1.95, 18.53], [0.0, 9.76, 18.53], [1.95, 7.8, 18.53], [0.0, 7.81, 20.45], [-1.95, 1.98, 20.5], [-1.94, 1.95, 22.45], [0.02, 9.75, 22.45], [1.96, 7.82, 22.44], [-0.0, 7.8, 24.23], [1.96, 9.73, 24.5], [-2.3, 5.09, 36.36], [0.01, 7.74, 36.36], [0.05, 7.38, 33.4], [-2.35, 5.44, 33.4], [-2.28, 5.13, 30.33], [0.01, 7.75, 30.43], [0.12, 7.52, 27.57], [-2.15, 5.66, 26.7], [-1.52, 1.97, 36.36], [0.79, 4.62, 36.36], [0.83, 4.26, 33.4], [-1.57, 2.32, 33.4], [-1.5, 2.02, 30.32], [0.77, 4.6, 30.42], [0.8, 4.34, 27.52], [-1.79, 2.13, 26.78], [3.17, 6.65, 36.36], [-6.23, 9.3, 36.36], [-6.19, 8.94, 33.4], [3.12, 7.0, 33.4], [3.15, 6.63, 30.44], [-6.24, 9.27, 30.39], [-6.18, 9.1, 27.39], [3.11, 6.88, 27.52], [-3.86, 11.34, 36.36], [-5.45, 6.18, 36.36], [-5.41, 5.82, 33.4], [-3.91, 11.69, 33.4], [-3.82, 11.34, 30.45], [-5.47, 6.13, 30.3], [-5.62, 5.82, 26.8], [-3.99, 11.58, 27.6], [-3.08, 8.21, 36.36], [-0.77, 10.86, 36.36], [-0.73, 10.5, 33.4], [-3.13, 8.57, 33.4], [-3.08, 8.15, 30.4], [-0.75, 10.91, 30.37], [-0.87, 10.58, 27.45], [-3.11, 8.54, 27.52]], "largest_force_eV_per_A": 0.074}, "notes_on_the_results": {"warnings": ["Alone, the slab of SrTiO₃ has states deep in its gap, as a face that isn't fully reconstructed does. Its bare levels, the dipole and the work may therefore be far from a real surface's, and so may the line-up where the crystals hardly bond.", "In the joined cell, through much of the slab of Sn, some distances between neighbours have changed by about 0.3 Å beyond any strain, so it may no longer have the structure that is named."]}, "run_times": ["structure search with the learned potential PET-MAD and D3 (190 atoms): 579 s on 16 vCPUs (AMD EPYC).", "r²SCAN+rVV10 potentials and edges of a bulk crystal in our DFT code (5 atoms): 4 s on 16 vCPUs (AMD EPYC).", "HSE06 band edges of a bulk crystal in our DFT code (5 atoms): 5 s on 16 vCPUs (Intel Xeon).", "r²SCAN+rVV10 relaxation of a slab in our DFT code, 5 runs (40 to 190 atoms): 69 to 1,368 s each on 16 vCPUs (AMD EPYC, Intel Xeon).", "r²SCAN+rVV10 single point of a slab in our DFT code, 2 runs (190 atoms): 236 to 251 s each on 60 vCPUs (AMD EPYC).", "r²SCAN+rVV10 single point of a slab in our DFT code, 3 runs (40 to 150 atoms): 38 to 249 s each on 16 vCPUs (AMD EPYC)."]}